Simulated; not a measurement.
{"film": "amorphous In–Zn oxide (In:Zn = 1:1)", "defect": "one H in an oxygen vacancy", "series": "Single H atoms in oxygen vacancies in amorphous In–Zn oxide (In:Zn = 1:1), from site to site", "method": "Plane-wave PAW DFT in our DFT code, at the one k-point (¼, ¼, ¼) and at the film's own fixed lattice. r²SCAN found the structures, with the middle of a smooth cutoff at 330 eV in the searches and then at 540 eV. HSE06, DD-PBE0 and HISS are single points at those structures, at 510 eV. DD-PBE0 has 1/ε∞ = 0.248 of exact exchange, by the film's calculated ε∞, and HISS is a double range-separated hybrid. An even number of electrons was relaxed without spin, and then tested for a lower magnetic state in r²SCAN, but in the hybrids only at saddles with a narrow gap. \"HSE06, relaxed\" is no single point, but has each structure converged again in HSE06. At each charge DFT relaxed starting structures about the site, and for a full shell that stayed there a learned potential proposed more. The lowest form at the site was taken, which needn't be the lowest in the cell. Where hops were searched, it then settled, step by step, into any lower minimum that it reaches with its electrons kept, either over less than 0.2 eV or, if that minimum is no hop away, by a way no higher than its lowest hop. Values are for the settled form unless they say otherwise. Only forms with the H on metal were searched, and a hydroxyl beside trapped electrons may lie lower. Further electrons count as the defect's if a metal within 4.2 Å of the H has a good share of them, so their trap may be a new bond beside it. Some starts at −1 moved metals or an O by 1 to 3 Å to make room for one, and how fast such a form arises is unknown. The learned potential followed up only the first round of those starts, and only where that gave a new or lower form. A hop moves an O or H by over 1.5 Å to another site, or changes what an H is bonded to. It keeps any trapped electrons at every minimum and saddle on its way, and in r²SCAN has a barrier back of at least 0.15 eV. Its barrier is r²SCAN's highest saddle over the start, with no zero-point energy or correction for images. Where it has several, those within 0.1 eV of that one were tested too, and some lower ones, as where its prefactor is large. Its rate adds the waiting time over any of them that lengthens the wait by a quarter or more in some method. An untested one may still be the slowest. A rate is along that one way, and counts no time in any minimum but the start. A hop's end may fall further. A single hop may be undone, so these aren't the activation energies of diffusion. Climbing-image nudged elastic bands (NEBs) ran towards the likeliest neighbouring minima. A saddle was sought at each hump, and any that converged was relaxed down both sides, until saddles, or NEBs with no hump, joined the two ends, or a few rounds had run. The lowest hops found are given, with each sort of end in turn. Rates are from harmonic transition-state theory with quantum modes and no thermal expansion, times Skodje and Truhlar's tunnelling factor for a parabolic barrier. A prefactor is one saddle's rate divided by exp(−barrier/kT), so it includes the zero-point energy, which the barrier leaves out. Every method's rate has r²SCAN's prefactor, in which any other mode within 15 cm⁻¹ of zero counts as 15. The modes are the whole cell's, at the lower cutoff. Structures and charges are r²SCAN's. In, Ga and Zn count as bonded to O within 2.65, 2.35 and 2.5 Å, and to H within 2.45, 2.2 and 2.25. A bond to O is broken or made if it passes that by 0.15 Å on both sides. Coordinates are in Å from the O, the vacant site, the H or the middle of two H.", "film's_making": "The film is modelled by 7 cubic, periodic and stoichiometric cells of 162 atoms, with no surface and no hydrogen of their own. A learned potential cooled each from a melt, at 10 K/ps from 1,900 to 700 K, at no pressure. 5 more of this film's cells were dropped for beginning to crystallise. r²SCAN relaxed the cells to zero pressure, though a cube keeps a shear stress of about 1 GPa, and aged them: it put a vacancy (neutral, and +2) or a proton at each O, or a hydride beside each metal atom, relaxed, undid that and relaxed again, and kept any form that was over 0.04 eV lower with no O–O or metal–metal bond. A wider search can still find lower ones. A sputtered or ALD film isn't made so, and its structure may differ.", "known_errors": "At 34 sites r²SCAN's search was repeated with twice the effort and another seed. Of their 50 lowest barriers, 37 stayed within 0.05 eV. The rest moved by a median of 24%, and three several-fold, mostly as the defect began in another form. At the full cutoff and with opposite finite differences, 12 hops' r²SCAN prefactors moved by 0.08 of a decade (root mean square; 20%), but the harmonic approximation itself wasn't tested. Converged again in cells eight times as large, in r²SCAN at the lower cutoff, 61 barriers moved by 0.10 eV (root mean square; 12% of their mean), and most where the defect rearranges the film widely. Nine more had saddles whose filled level lay over r²SCAN's conduction edge or within 0.3 eV of it, and at least four of those ionised. Even with their electrons kept at the defect, the nine fell by 25% on average (17% in HSE06 at those structures), and two by over 75%. At the same structures, 31 r²SCAN barriers differed in VASP by 0.05 eV (root mean square; 6%). Against the RPA at the same structures, 36 barriers of defects with H were on average 12% lower in r²SCAN, and 7 to 8% in HSE06 and DD-PBE0, while HISS's scattered by 12%. For 24 of bare vacancies, the root mean square difference was 5% in HSE06 and DD-PBE0, 10% in r²SCAN and 14% in HISS.", "lab_check": "We found no measured barrier or rate that is known to be this defect's, so these values are unchecked. Models of films' anneals and transistors' drift that were built on like calculations have missed their tests against measurements.", "cell": {"atoms": "In36 Zn36 O90", "side_Å": 12.79, "film's_density_g/cm³": 6.32}, "site": "cell 5, site 97 (In2Zn2), an O that was chosen at random, apart from its cell's others", "charges": [{"charge": "+1", "start": {"vacant_O_site_in_the_perfect_film": {"its_metals_(and_how_many_O_each_has)": "Zn at 1.96 Å (4 O), In at 2.09 Å (4 O), In at 2.14 Å (6 O), Zn at 2.22 Å (5 O)", "Bader_charge_e": -1.29, "electron's_potential_energy_over_the_mean_at_O_eV": 0.11}, "hydrogen_is": "H on metal", "hydrogen": [{"nearest_O_Å": 2.738, "its_metals": "Zn at 1.68 Å (3 O), In at 2.08 Å (5 O)", "Bader_charge_e": -0.46}]}, "search": "36 relaxations at neighbouring places, 19 NEBs and 21 saddles", "ionising": "It can give electrons to the conduction band, as it becomes a hydroxyl. In r²SCAN the lowest such way found has its top 1.31 eV over the start. That is only an upper bound, and has no rate, since the band lies well over its true edge at this k-point. That way is lower than any hop that was found at this charge, so in r²SCAN it would probably ionise first.", "hops": [{"hop": "from H on metal to a hydroxyl", "saddles_on_the_way": 1, "H_moves_Å": [1.75], "film's_change": {"furthest_move": "In by 1.17 Å", "move_over_0.5_Å": "1 In and 1 O", "bonds_broken": "1 In–O", "bonds_made": "2 Zn–O"}, "saddle": {"its_unstable_mode_moves_most": "H", "hydrogen": [{"nearest_O_Å": 1.472, "its_metals": "In at 1.96 Å (3 O), Zn at 2.18 Å (4 O)", "Bader_charge_e": -0.09}], "atoms_within_3.5_Å_of_the_moving_H_xyz": "H 0.00 0.00 0.00; O -1.19 -0.86 -0.14; In 1.80 -0.49 0.59; Zn -0.25 1.14 -1.84; O -1.28 1.26 1.87; In -1.18 -0.98 2.10; O 0.92 -2.03 1.82; In -0.11 -2.29 -1.74; O 2.00 -1.81 -1.05; In 0.30 2.57 1.32; In -2.82 0.75 -0.16; O 0.34 -0.45 -2.89; O -0.91 2.91 -0.41; O -2.19 0.96 -2.24", "imaginary_wavenumber_cm⁻¹": 1248}, "end": {"hydrogen_is": "a hydroxyl", "hydrogen": [{"nearest_O_Å": 0.983, "next_O_Å": 2.59, "between_those_O_Å": 2.89, "nearest_O's_metals": "In at 2.30 Å (6 O), In at 2.39 Å (6 O), In at 2.43 Å (6 O), In at 2.63 Å (6 O)", "Bader_charge_e": 0.47}], "trapped_electrons": {"of_the_highest_filled_level": "In with 3 O has 19% (and gains 0.73 e), In with 5 O has 7% (and gains 0.23 e)", "closest_of_those_metals": "In–In at 3.19 Å, against 3.63 in the perfect film"}}, "end_over_the_start_eV": {"r²SCAN": 0.55, "HSE06": 0.39, "DD-PBE0": 0.41, "HISS": 0.59}, "barrier_eV": {"r²SCAN": 1.33, "HSE06": 1.31, "DD-PBE0": 1.33, "HISS": 1.57, "HSE06, relaxed": 1.3}, "barrier's_range_across_methods": {"eV": 0.27, "percent_of_their_mean": 20}, "zero-point_change_eV": -0.09, "rates": {"100 °C": {"prefactor_THz": 3700.0, "log10_of_the_rate_per_second": {"r²SCAN": -2.4, "HSE06": -2.1, "DD-PBE0": -2.3, "HISS": -5.7, "HSE06, relaxed": -2.0}, "range_in_decades": 3.7, "H's_rate_over_D's": 3.6}, "250 °C": {"prefactor_THz": 1200.0, "log10_of_the_rate_per_second": {"r²SCAN": 2.3, "HSE06": 2.5, "DD-PBE0": 2.3, "HISS": -0.1, "HSE06, relaxed": 2.6}, "range_in_decades": 2.6, "H's_rate_over_D's": 2.1}, "400 °C": {"prefactor_THz": 820.0, "log10_of_the_rate_per_second": {"r²SCAN": 5.0, "HSE06": 5.1, "DD-PBE0": 5.0, "HISS": 3.1, "HSE06, relaxed": 5.2}, "range_in_decades": 2.0, "H's_rate_over_D's": 1.8}}, "notes": ["At the end, relaxing in HSE06 led to another structure, with a move of 1.4 Å, so that has no value."]}, {"hop": "H moves among the metals", "saddles_on_the_way": 2, "H_moves_Å": [3.38], "film's_change": {"furthest_move": "O by 0.98 Å", "move_over_0.5_Å": "1 O and 1 Zn", "bonds_broken": "3 In–O and 1 Zn–O", "bonds_made": "2 In–O and 2 Zn–O"}, "saddle": {"its_unstable_mode_moves_most": "H", "hydrogen": [{"nearest_O_Å": 2.135, "its_metals": "In at 1.72 Å (5 O)", "Bader_charge_e": -0.35}], "atoms_within_3.5_Å_of_the_moving_H_xyz": "H 0.00 0.00 0.00; In -1.19 -1.07 -0.63; O 0.96 1.88 -0.30; Zn -0.98 2.01 -0.44; O 0.94 -0.67 2.15; In 2.08 0.93 1.21; O -2.51 0.76 -0.71; O 0.60 -2.81 -0.49; In -0.75 0.54 2.78; O -0.39 -0.94 -2.78; O -0.98 2.30 1.62; O -1.50 -2.36 1.16; Zn 1.53 -0.73 -2.59; In 0.59 -2.87 1.67", "imaginary_wavenumber_cm⁻¹": 86}, "end": {"hydrogen_is": "H on metal", "hydrogen": [{"nearest_O_Å": 2.355, "its_metals": "In at 1.75 Å (5 O), In at 2.08 Å (6 O)", "Bader_charge_e": -0.39}]}, "end_over_the_start_eV": {"r²SCAN": 1.17, "HSE06": 1.17, "DD-PBE0": 1.17, "HISS": 1.38, "HSE06, relaxed": 1.16}, "barrier_eV": {"r²SCAN": 1.35, "HSE06": 1.22, "DD-PBE0": 1.22, "HSE06, relaxed": 1.22}, "barrier's_range_across_methods": {"eV": 0.14, "percent_of_their_mean": 11}, "zero-point_change_eV": 0.0, "rates": {"100 °C": {"prefactor_THz": 6.7, "log10_of_the_rate_per_second": {"r²SCAN": -5.4, "HSE06": -3.6, "DD-PBE0": -3.7, "HISS": -3.8, "HSE06, relaxed": -3.7}, "range_in_decades": 1.8, "H's_rate_over_D's": 1.0}, "250 °C": {"prefactor_THz": 7.9, "log10_of_the_rate_per_second": {"r²SCAN": -0.1, "HSE06": 1.2, "DD-PBE0": 1.1, "HISS": 1.1, "HSE06, relaxed": 1.1}, "range_in_decades": 1.3, "H's_rate_over_D's": 1.0}, "400 °C": {"prefactor_THz": 8.6, "log10_of_the_rate_per_second": {"r²SCAN": 2.8, "HSE06": 3.8, "DD-PBE0": 3.8, "HISS": 3.7, "HSE06, relaxed": 3.8}, "range_in_decades": 1.0, "H's_rate_over_D's": 1.0}}, "notes": ["In HSE06, DD-PBE0 and HISS there is little or no barrier back, so the end wouldn't last."]}, {"hop": "H moves among the metals", "saddles_on_the_way": 1, "H_moves_Å": [3.53], "film's_change": {"furthest_move": "O by 1.14 Å", "move_over_0.5_Å": "3 O", "bonds_broken": "1 In–O and 1 Zn–O", "bonds_made": "2 In–O and 2 Zn–O"}, "saddle": {"its_unstable_mode_moves_most": "H", "hydrogen": [{"nearest_O_Å": 2.079, "its_metals": "Zn at 1.54 Å (3 O), Zn at 1.92 Å (4 O), In at 2.11 Å (5 O)", "Bader_charge_e": -0.43}], "imaginary_wavenumber_cm⁻¹": 233}, "end": {"hydrogen_is": "H on metal", "hydrogen": [{"nearest_O_Å": 2.437, "its_metals": "Zn at 1.60 Å (3 O), Zn at 1.79 Å (4 O), In at 1.93 Å (5 O)", "Bader_charge_e": -0.46}]}, "end_over_the_start_eV": {"r²SCAN": 1.12, "HSE06": 1.26, "DD-PBE0": 1.27, "HISS": 1.47, "HSE06, relaxed": 1.28}, "barrier_eV": {"r²SCAN": 1.42, "HSE06": 1.55, "DD-PBE0": 1.55, "HISS": 1.79, "HSE06, relaxed": 1.57}, "barrier's_range_across_methods": {"eV": 0.37, "percent_of_their_mean": 23}, "zero-point_change_eV": -0.04, "rates": {"100 °C": {"prefactor_THz": 7.9, "log10_of_the_rate_per_second": {"r²SCAN": -6.3, "HSE06": -8.0, "DD-PBE0": -8.1, "HISS": -11.2, "HSE06, relaxed": -8.3}, "range_in_decades": 5.0, "H's_rate_over_D's": 1.0}, "250 °C": {"prefactor_THz": 7.4, "log10_of_the_rate_per_second": {"r²SCAN": -0.8, "HSE06": -2.0, "DD-PBE0": -2.1, "HISS": -4.3, "HSE06, relaxed": -2.2}, "range_in_decades": 3.5, "H's_rate_over_D's": 1.1}, "400 °C": {"prefactor_THz": 7.4, "log10_of_the_rate_per_second": {"r²SCAN": 2.2, "HSE06": 1.3, "DD-PBE0": 1.2, "HISS": -0.5, "HSE06, relaxed": 1.1}, "range_in_decades": 2.7, "H's_rate_over_D's": 1.1}}}]}], "note_on_the_runs": "A run of rough relaxations has up to four, with the time of all and the steps of the longest.", "run_times": ["rough r²SCAN relaxations of a search, in our DFT code, 9 runs (162 atoms): 334 to 537 s each on 8 vCPUs (AMD EPYC, Intel Xeon).", "rough r²SCAN bands, with their saddles and descents, in our DFT code, 19 runs (162 atoms): 131 to 2,271 s each on 8 vCPUs (AMD EPYC, Intel Xeon).", "r²SCAN saddle search and single point, in our DFT code, 4 runs (162 atoms): 357 to 442 s each on 8 vCPUs (AMD EPYC).", "single points in HSE06, DD-PBE0, HISS, with the search for lower states, in our DFT code, 6 runs (162 atoms): 35 to 37 s each on one H200.", "HSE06 saddle search and single point, in our DFT code, 3 runs (162 atoms): 28 to 32 s each on one H200.", "r²SCAN relaxation and single point, in our DFT code, 3 runs (162 atoms): 255 to 457 s each on 8 vCPUs (AMD EPYC, Intel Xeon).", "HSE06 relaxation and single point, in our DFT code, 3 runs (162 atoms): 20 to 24 s each on one H200.", "the whole cell's rough r²SCAN force constants, by finite differences, in our DFT code, 4 runs (162 atoms): 146 to 162 s each on one H200."]}